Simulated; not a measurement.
{"formula": "Y4Cu2Ga5", "space_group": "P2/m", "property": "orbital make-up of the electronic states", "method": {"name": "r²SCAN, with Löwdin's projections of the states", "program": "our DFT code", "known_error": "In our tests on 61 crystals, our DFT code and VASP agreed within 0.05 eV on a centre and 1 point on a share nine times in ten, but another choice of orbitals often changes a share by 10 to 60% of itself, and typically moves a centre by 0.1 eV, or by 0.3 for an early metal's d and 0.7 for a metal's p."}, "notes": ["Our DFT code projects the states on free atoms' orbitals, made orthogonal by Löwdin's method, and our own script averages over energy, so counts and shares are approximate.", "A shell's centre is the mean energy of the middle 80% of its filled states, over all its element's atoms, and its marks are the means around their 10% and 90% points. Its count includes its share of the bonds, so a formally empty shell has one too.", "Energies are from the Fermi level, and states are counted down to −12 eV, or −17 for Y 4d, Ga 4s and Ga 4p. A shell may have gaps between its marks, so its centre is a mean and needn't be a level. Weight in a distant band can pull a mark far out, and the centre too.", "Densities of states are of both spins, and are converged to about 5%, except beside narrow peaks and in dips. Those at the Fermi level are averaged over about 0.1 eV, so beside a steep edge they take in its tail.", "The rest of the states lies in shells that aren't named, such as most elements' outer s, or in no orbital, as between the atoms. Most metals' empty p shells aren't projected on, so their neighbours' counts and shares take in part of that weight.", "The d shell of Y is wide enough to take in part of the neighbours' states, so its weight in the filled states and at the Fermi level can be too high."], "caution": "The crystal's structure or ground state is in some doubt; see the notes after the results.", "values": {"filled_shells": {"Y 4d": {"electrons_per_atom": 2.1, "centre_eV": -2.21, "lower_mark_eV": -6.0, "upper_mark_eV": -0.3}, "Cu 3d": {"electrons_per_atom": 9.7, "centre_eV": -3.44, "lower_mark_eV": -4.0, "upper_mark_eV": -2.8}, "Ga 4s": {"electrons_per_atom": 1.2, "centre_eV": -6.26, "lower_mark_eV": -8.5, "upper_mark_eV": -2.6}, "Ga 4p": {"electrons_per_atom": 2.2, "centre_eV": -2.39, "lower_mark_eV": -6.5, "upper_mark_eV": -0.5}}, "states_at_the_fermi_level_per_eV_per_atom": 0.65, "mean_states_per_eV_per_atom_in_ranges_from_the_fermi_level": {"−1.5 to 0 eV": 0.57, "−0.3 to 0 eV": 0.6, "0 to 0.3 eV": 0.62, "0 to 1.5 eV": 0.53}, "shares_at_the_fermi_level_percent": {"Y 4d": 54, "Ga 4p": 31, "Cu 3d": 3, "Ga 4s": 2, "the rest": 10}, "states_at_the_fermi_level_per_eV_per_atom_of_its_element": {"Y 4d": 0.97, "Cu 3d": 0.1, "Ga 4s": 0.036, "Ga 4p": 0.44}}, "structure": {"cell": {"a": 6.965, "b": 3.642, "c": 8.979, "beta": 94.48}, "sites": [["Y", "2m", 0.2438, 0, 0.5656], ["Y", "2m", 0.3183, 0, 0.1243], ["Cu", "2n", 0.4348, 0.5, 0.3668], ["Ga", "1b", 0, 0.5, 0], ["Ga", "2n", 0.0601, 0.5, 0.3028], ["Ga", "2n", 0.3158, 0.5, 0.8388]], "relaxed_in": "r²SCAN", "starting_structure": "a guess, made by putting other elements into a known structure and scaling its cell"}, "ground_state": {"method": "r²SCAN", "program": "our DFT code", "energy_above_hull_meV_per_atom": 172, "magnetic_order": "none"}, "notes_on_the_results": {"notes": ["Within 1.5 eV of the Fermi level the density of states, per eV and atom and averaged over about 0.1 eV, is highest (0.67) at +0.05 eV. Within 1.5 eV of the Fermi level it is lowest (0.43) at +1.40 eV.", "The remaining notes are on the crystal's structure and ground state.", "Started from a learned potential's guess instead, DFT relaxes the crystal into another form, with space group P2/m and 21.06 Å³ per atom, which is 33 meV per atom lower, and which the energy above the hull doesn't count."]}, "run_times": {"this_property": ["Our DFT code, r²SCAN single point with density of states (11 atoms, 200 k-points, 1,440-point k-mesh for the density of states): 94 s on 16 vCPUs (Intel Xeon)."]}}